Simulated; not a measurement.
{"formula": "Na9GdSi4S12", "space_group": "C2", "property": "Bader charges", "method": {"name": "r²SCAN, with Bader's analysis of the density", "program": "our DFT code", "known_error": "In our tests on over 100 crystals, our DFT code's and VASP's mean charges of an element differed by 0.01 e in the median, and by about 0.3 e at most, in perchlorates, where our DFT code's match a calculation with all the electrons."}, "notes": ["Sites are numbered by element in the order of the structure's list, and are given only where an element's atoms differ by 0.05 e or more.", "A Bader charge is not an oxidation state: in a salt it's usually smaller, and in an alloy it also counts how the atoms share the space.", "Our own script averages the atoms' charges, and gives any maximum of the density on a bond between two like atoms of a non-metal or metalloid to those atoms.", "The remaining notes are on the crystal's structure and ground state.", "The gap in r²SCAN is typically 20 to 30% too narrow, by our tests.", "r²SCAN can choose the wrong magnetic order, or give one to a crystal that really has none."], "caution": "The crystal's structure or ground state is in some doubt; see the notes after the results.", "values": {"mean_charges_e": {"Na": 0.87, "Gd": 1.98, "Si": 2.01, "S": -1.48}, "charges_of_unlike_sites_e": {"S1": -1.46, "S2": -1.46, "S3": -1.45, "S4": -1.5, "S5": -1.51, "S6": -1.51}, "mean_basin_volumes_Å3": {"Na": 9.5, "Gd": 17.4, "Si": 8.7, "S": 35.2}}, "structure": {"cell": {"a": 14.687, "b": 11.531, "c": 6.682, "beta": 98.63}, "sites": [["Na", "2a", 0, 0, 0], ["Na", "2a", 0, 0.3177, 0], ["Na", "2b", 0, 0.8426, 0.5], ["Na", "4c", 0.2453, 0.1676, 0.2391], ["Na", "4c", 0.2473, 0.9856, 0.7535], ["Na", "4c", 0.2484, 0.8415, 0.2533], ["Gd", "2b", 0, 0.4977, 0.5], ["Si", "4c", 0.0788, 0.6662, 0.0233], ["Si", "4c", 0.0796, 0.1615, 0.533], ["S", "4c", 0.1176, 0.3236, 0.3952], ["S", "4c", 0.1176, 0.5113, 0.8742], ["S", "4c", 0.1194, 0.6545, 0.3465], ["S", "4c", 0.1262, 0.817, 0.8945], ["S", "4c", 0.1267, 0.0149, 0.3864], ["S", "4c", 0.1268, 0.1644, 0.8472]], "relaxed_in": "r²SCAN", "starting_structure": "a guess, made by putting other elements into another crystal's structure, and relaxing or resizing it with learned potentials"}, "ground_state": {"method": "r²SCAN", "program": "our DFT code", "energy_above_hull_meV_per_atom": 0, "magnetic_order": "ferromagnetic", "kind_of_order_is_decided_in_this_method": false}, "notes_on_the_results": {"notes": ["The remaining notes are on the crystal's structure and ground state.", "The magnetic order is undecided, since the lowest states are too close to rank with confidence."]}, "run_times": {"this_property": ["Our DFT code, r²SCAN single point with Bader charges (26 atoms, 80 k-points, spin-polarised): 4.2 min on 16 vCPUs (Intel Xeon)."]}}